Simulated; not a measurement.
{"property": "binding of a point defect to a dislocation", "host": "Pt", "host_structure": "fcc", "dislocation": "1/2⟨110⟩ 60° dislocation", "burgers_vector": "1/2⟨110⟩, 2.77 Å long", "line": "⟨110⟩", "glide_plane": "{111}", "defect": "Ti in place of Pt", "series": ["Substitutes for Pt, and its vacancy, at the 1/2⟨110⟩ 60° dislocation in Pt, by defect", "Ti in place of Pt at the dislocations of Pt, by dislocation", "Substitutional Ti at the 1/2⟨110⟩ 60° dislocation in fcc elements, by host"], "definition": "The defect's energy in the perfect crystal less that at its best place found at the core, each over the same cell without it, so that a positive value means attraction. The defect is defined by the atoms added and removed, and may take any shape.", "cell": "A periodic cell of 630 atoms, 8.3 Å long along the line, has two straight dislocations of opposite sign. Each lies 22 Å from the nearest other, and the cell was strained to cancel its mean normal stresses across the line, which leaves shear stresses of up to 0.9 GPa. Like dislocations repeat every 42 Å on a glide plane, which makes a split or spread core narrower than a lone one. One dislocation takes the defect.", "method": "Plane-wave PAW DFT in our DFT code, at 0 K, with no vibrations or spin–orbit coupling. Every run has a cutoff of 330 eV (the middle of its fade, and below the program's default for many elements), with our DFT code's larger frozen core for Pt, and Gaussian smearing of 0.25 eV. PBEsol relaxed the structures, at its own lattice. The values in r²SCAN and RPBE are single points on those, scaled to each one's own volume. Each supercell's energy follows our DFT code's search for lower electronic states, magnetic ones included. The reference is a perfect supercell of 243 atoms with the same length along the line. Forces are under 0.02 eV/Å, with the atoms over 11 Å across the line from the defect held, on a 1×1×2 k-mesh that is shifted by a quarter step. Half-shifted meshes of 2×2×8 and 3×3×8 in the two cells, run from the same moments with no new search, change PBEsol's binding by -0.01 eV, which is added to each method's value. They also decide between places within 0.08 eV.", "search": "At the core the learned potential PET-MAD made 37 relaxations, from unlike sites and from random leaps. DFT relaxed 6 structures: the lowest of those and some sites picked for their strain or bonding. The perfect crystal was searched likewise, with 1 in DFT.", "known_errors": "This kind of calculation narrowly missed its check against measurements. r²SCAN gave 9 of 13 bindings within a factor of 1.5 (median error 18%), while H in Al, N in Fe, O in Ta and Ag in Al were 36 to 70% too weak. Differences between like cases had 13 of 16 signs right, but a median error of 53%, where 50% was allowed. That covers only the hosts Al, Fe, Ni, Cu, Ag, Ta and W. In a test with embedded-atom potentials, this cell bound a vacancy 15% more strongly in Al and 26% more strongly in Cu than a cell over twice as wide. In 5 DFT repeats, a line at least half as long again changed the binding by 0.015 eV (3%) on average. In 11 random cases, a search twice as wide and from another seed changed none by over 0.03 eV (3%). On nine bindings in Al, Cu, Mo and W, eight of them in smaller cells, r²SCAN in VASP differed by 0.012 eV (2%) on average, and by at most 0.035 eV (9%). On 27 in Al, Nb and Ta it differed by 0.029 eV (4%) on average, and most for Fe, whose moments differed too: by 0.12 eV (14%) in Ta, and by 0.23 eV in Nb, where our DFT code found no binding. In 58 tests of r²SCAN, PBEsol and RPBE on small cells, these settings gave forces within 0.5% of those at 600 eV with the default cores.", "doubts": ["Some of these results are doubtful; see the notes after them."], "binding_energy_eV": {"PBEsol": -0.01, "r²SCAN": -0.03, "RPBE": -0.02}, "agreement": "At least one is within 0.03 eV of zero, so the sign is unsure. They span 0.02 eV, or 100% of their mean size.", "by_place": {"about": "PBEsol's binding at each unlike place that it relaxed, on the relaxations' mesh, plus the finer meshes' change of the best place's binding. So the other rows can be 0.1 eV off.", "columns": ["x from the core's middle (Å)", "y", "the clean site's volume (% over the crystal's)", "nearest atoms", "binding (eV)"], "rows": [[1.8, -5.0, -1.1, "12 Pt at 2.67–2.76 Å", -0.01], [-7.7, -11.7, -0.2, "12 Pt at 2.71–2.76 Å", -0.02, "between the dislocations"], [5.7, -2.5, -0.8, "12 Pt at 2.64–2.77 Å", -0.05], [0.9, 1.9, 7.7, "12 Pt at 2.63–3.05 Å", -0.1], [2.6, -0.3, -0.4, "12 Pt at 2.57–2.96 Å", -0.29], [-2.1, -0.4, -1.8, "12 Pt at 2.58–3.16 Å", -0.29]]}, "structures_in_PBEsol": {"about": "Of the main states. Atoms are given in Å from the guest, with z along the line, and at the core y normal to {111}. The crystal's nearest neighbours are 2.77 Å apart. A Löwdin charge depends on its basis, and suits only a comparison of the two places.", "clean_core": {"atoms_unlike_the_crystal's_by_common_neighbour_analysis_in_2.77_ang_of_line": {"hcp": 4, "other": 3}}, "at_the_core": {"ang_from_the_core's_middle": 5.3, "side": "the extra half-plane's (compressed)", "clean_site's_Voronoi_volume_percent_over_the_crystal's": -1.1, "nearest_atoms": "12 Pt at 2.67–2.76 Å", "ang_off_its_site": 0.01, "host_atoms_that_moved_over_0.3_bonds": 0, "Lowdin_charge_e": 0.35, "moment_added_to_the_cell_muB": 0.0, "atoms": ["Ti 0.00 0.00 0.00", "Pt -2.31 -0.05 -1.33", "Pt 2.33 0.06 1.31", "Pt -2.31 -0.05 1.40", "Pt -0.79 2.22 -1.34", "Pt 0.79 -2.23 1.35", "Pt 0.01 -0.01 2.73", "Pt 2.33 0.06 -1.42", "Pt 0.00 -0.01 -2.73", "Pt 0.78 -2.23 -1.39", "Pt -0.78 2.22 1.41", "Pt 1.54 2.28 -0.03", "Pt -1.54 -2.28 0.01", "Pt -3.13 2.23 0.09", "Pt 3.16 -2.19 -0.07", "Pt 1.55 2.31 2.75", "Pt -1.56 -2.33 -2.76", "Pt -1.56 -2.33 2.79", "Pt 1.55 2.31 -2.80"]}, "in_the_perfect_crystal": {"nearest_atoms": "12 Pt at 2.72–2.73 Å", "ang_off_its_site": 0.0, "host_atoms_that_moved_over_0.3_bonds": 0, "Lowdin_charge_e": 0.36, "moment_added_to_the_cell_muB": 0.0, "atoms": ["Ti 0.00 0.00 0.00", "Pt -1.57 -2.22 0.00", "Pt 1.57 2.22 0.00", "Pt 0.00 0.00 -2.73", "Pt 0.00 0.00 2.73", "Pt 2.36 0.00 -1.37", "Pt -2.36 0.00 1.37", "Pt -0.79 2.23 1.37", "Pt 0.79 -2.23 -1.37", "Pt -0.79 2.23 -1.37", "Pt -2.37 0.00 -1.37", "Pt 0.79 -2.23 1.37", "Pt 2.37 0.00 1.37", "Pt 1.60 2.26 -2.77", "Pt -3.20 2.26 0.00", "Pt -1.60 -2.26 2.77", "Pt 3.20 -2.26 0.00", "Pt -1.60 -2.26 -2.77", "Pt 1.60 2.26 2.78"]}}, "notes_on_the_results": {"doubts": ["The defect is hardly bound or is repelled, so the value is only that of the best place tried, 5 Å from the core's middle, and would tend to zero farther out."]}, "run_times": ["PBEsol relaxation of the host alone in the dipole's cell, with a search for lower electronic states, in our DFT code (630 atoms): 167 s on one H200.", "a search of a defect's sites and shapes, with the learned potential PET-MAD, 2 runs (243 to 630 atoms): 128 to 142 s each on 16 vCPUs (AMD EPYC, Intel Xeon).", "PBEsol relaxation of the defect in the dipole's cell, with a search for lower electronic states, in our DFT code, 6 runs (630 atoms): 163 to 197 s each on one H100.", "PBEsol single point of the host alone in the dipole's cell, on a finer mesh, in our DFT code (630 atoms): 90 s on one H200.", "PBEsol single point of the defect in the dipole's cell, on a finer mesh, in our DFT code, 2 runs (630 atoms): 126 to 127 s each on one H100.", "r²SCAN single point of the defect in the dipole's cell, with a search for lower electronic states, in our DFT code (630 atoms): 279 s on one H100.", "r²SCAN single point of the host alone in the dipole's cell, with a search for lower electronic states, in our DFT code (630 atoms): 267 s on one H100.", "RPBE single point of the defect in the dipole's cell, with a search for lower electronic states, in our DFT code (630 atoms): 156 s on one H100.", "RPBE single point of the host alone in the dipole's cell, with a search for lower electronic states, in our DFT code (630 atoms): 136 s on one H100.", "PBEsol relaxation of the host alone in the perfect supercell, with a search for lower electronic states, in our DFT code (243 atoms): 576 s on 16 vCPUs (AMD EPYC).", "PBEsol relaxation of the defect in the perfect supercell, with a search for lower electronic states, in our DFT code (243 atoms): 29 s on one H100.", "PBEsol single point of the host alone in the perfect supercell, on a finer mesh, in our DFT code (243 atoms): 25 s on one H200.", "PBEsol single point of the defect in the perfect supercell, on a finer mesh, in our DFT code (243 atoms): 32 s on one H100.", "r²SCAN single point of the defect in the perfect supercell, with a search for lower electronic states, in our DFT code (243 atoms): 45 s on one H100.", "r²SCAN single point of the host alone in the perfect supercell, with a search for lower electronic states, in our DFT code (243 atoms): 1,167 s on 16 vCPUs (AMD EPYC).", "RPBE single point of the defect in the perfect supercell, with a search for lower electronic states, in our DFT code (243 atoms): 27 s on one H100.", "RPBE single point of the host alone in the perfect supercell, with a search for lower electronic states, in our DFT code (243 atoms): 668 s on 16 vCPUs (AMD EPYC)."]}